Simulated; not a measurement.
{"formula": "Pt3InB", "space_group": "R-3m", "property": "Bader charges", "method": {"name": "r²SCAN, with Bader's analysis of the density", "program": "our DFT code", "known_error": "In our tests on over 100 crystals, our DFT code's and VASP's mean charges of an element differed by 0.01 e in the median, and by about 0.3 e at most, in perchlorates, where our DFT code's match a calculation with all the electrons."}, "notes": ["A Bader charge is not an oxidation state: in a salt it's usually smaller, and in an alloy it also counts how the atoms share the space.", "Our own script averages the atoms' charges, and gives any maximum of the density on a bond between two like atoms of a non-metal or metalloid to those atoms.", "Electrons between the atoms, as in an electride, count as an atom's unless the density has a maximum there.", "The values leave out spin–orbit coupling."], "values": {"mean_charges_e": {"Pt": -0.49, "In": 0.97, "B": 0.5}, "mean_basin_volumes_Å3": {"Pt": 19.2, "In": 16.4, "B": 6.2}}, "structure": {"cell": {"a": 5.508, "c": 18.316}, "sites": [["Pt", "18h", 0.1668, 0.8332, 0.4143], ["In", "6c", 0, 0, 0.1192], ["B", "6c", 0, 0, 0.3321]], "relaxed_in": "r²SCAN", "starting_structure": "a guess, made by putting other elements into another crystal's structure, and relaxing or resizing it with learned potentials"}, "ground_state": {"method": "r²SCAN", "program": "our DFT code", "energy_above_hull_meV_per_atom": 0, "magnetic_order": "none"}, "run_times": {"this_property": ["Our DFT code, r²SCAN single point with Bader charges (10 atoms, 675 k-points): 29 s on 4 vCPUs (AMD EPYC)."]}}